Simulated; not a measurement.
{"material": "I-42d ZnSiAs₂(110) on P-4m2 InGaP₂(100) [zincblende (110)]", "family": "junctions of semiconductors and insulators", "design": {"substrate": "InGaP2", "film": "ZnSiAs2", "fit": 1}, "method": "One abrupt interface between two stoichiometric slabs in vacuum, at 0 K, with the film strained to the substrate. Indices are on the axes of each space group's standard setting. Each crystal was relaxed beforehand in r²SCAN+rVV10 in VASP. The learned potential PET-MAD ranked its faces and endings, and with D3 chose the arrangement, and but for magnetic metals and some other magnets set the film's thinning and inner displacements and each slab's far face, which DFT holds as they are. r²SCAN+rVV10 in our DFT code (PAW, 480 eV, dipole correction) relaxed up to 6 Å on each side of the interface, and the same atoms of each slab alone, for up to three pairs of endings. The values are those of the pair with the highest work of separation less the cost of its two cuts, which is the potential's less what the bare slabs gain in DFT. Band edges are those of the unstrained bulk crystals in HSE06, plus any spin–orbit shift from r²SCAN in VASP, lined up by the atoms' potentials in each slab's middle, and followed to the interface along any field there.", "check_against_measurements": {"summary": "The valence offsets were compared with published measurements on 103 pairs, whatever face was measured, and the conduction offsets on 40, many of them derived from measured gaps. They were 0.91 and 0.93 eV off (root mean square). Half of the valence offsets were within 0.38 eV, but 19 missed by over 1 eV, and the worst by 3.9 eV. Sorted afterwards, those with a face that is said to be made neutral by a partly filled plane, or with a warning of a field, did no better than predicting no change, and those with a gap of over 6 eV were about 1.2 eV off. The work and the dipole are unchecked. About a fifth of the library was added after this comparison: most of its magnets, ordered alloys and semimetals, every crystal of over 24 atoms, and those with Pr, Nd or a noble gas.", "properties": {"valence offset": {"bar": "missed, with a mean error in a change of 0.92 eV, against a bar of 0.35 and 1.76 for predicting no change", "least_change_taken_as_resolved": "0.95 eV"}, "conduction offset": {"bar": "missed, with a mean error in a change of 0.70 eV, against a bar of 0.35 and 1.42 for predicting no change", "least_change_taken_as_resolved": "0.95 eV"}}}, "known_limit": "Our DFT code often warns that a k-mesh, which is shifted off Γ, lacks the crystal's symmetry. For 107 bulk crystals with that warning, the HSE06 gaps were within 0.1 eV of VASP's. Its effect on the slabs is untested.", "warnings": ["Under this face, InGaP₂'s ordered cell has planes with unlike shares of In and Ga, where a random alloy's are alike. So its bare levels and the values belong to this ordering and ending, and needn't be the alloy's.", "InGaP₂ is a small ordered cell, which stands for a crystal whose mixed atoms are usually disordered. Its gap and band edges may differ from a random one's by a few tenths of an eV.", "Nothing tests how far the two crystals would react in time, or whether this interface could be grown. Other faces, endings or oxygen contents can give very different values."], "substrate": {"formula": "InGaP2", "space_group": "P-4m2", "lattice_lengths_A": [3.985, 3.985, 5.709], "face": "(100)", "cells_in_the_ending": 1, "outer_planes_before_relaxing": "GaP, InP at 2.0 Å", "on_the_relaxed_bare_face": "each element's outermost atom lies at a depth of 0.0 Å for P, 0.7 Å for Ga and 2.1 Å for In", "hse06_gap_eV": 1.78, "r2scan_rvv10_gap_without_spin_orbit_coupling_eV": 1.39, "spin_orbit_coupling_included": true, "bare_ionisation_energy_eV": 5.76, "bare_electron_affinity_eV": 3.98}, "film": {"formula": "ZnSiAs2", "space_group": "I-42d", "lattice_lengths_A": [5.592, 5.592, 10.902], "face": "(110)", "cells_in_the_ending": 1, "outer_planes_before_relaxing": "ZnSiAs₂, ZnSiAs₂ at 2.0 Å", "on_the_relaxed_bare_face": "each element's outermost atom lies at a depth of 0.0 Å for As, 0.8 Å for Zn and 0.8 Å for Si", "note": "The lattice lengths are the unstrained crystal's, and the bare levels the strained film's.", "hse06_gap_eV": 1.69, "r2scan_rvv10_gap_without_spin_orbit_coupling_eV": 1.37, "spin_orbit_coupling_included": true, "bare_ionisation_energy_eV": 5.45, "bare_electron_affinity_eV": 3.76}, "fit": "1 cell of ZnSiAs₂(110) on 2 of InGaP₂(100), with [1-1-1] along [011], in 45.5 Å² and 96 atoms; the film is strained by +4.7% and +0.8% in the plane and −1.6% along its normal", "values": {"valence_offset_eV": 0.24, "conduction_offset_eV": 0.16, "work_of_separation_J_per_m2": 1.81, "shortest_distance_across_A": 2.28, "interface_dipole_eV": -0.06, "alignment": "staggered (type II), with the lower conduction edge in InGaP₂ and the higher valence edge in ZnSiAs₂"}, "standard_errors": {"work_of_separation_J_per_m2": 0.02, "interface_dipole_eV": 0.17}, "definitions": {"valence_offset_eV": "The film's valence edge less the substrate's.", "conduction_offset_eV": "The film's conduction edge less the substrate's.", "work_of_separation_J_per_m2": "The energy to part the interface into two relaxed slabs, with the film still strained.", "shortest_distance_across_A": "The shortest distance between an atom of the substrate and one of the film.", "interface_dipole_eV": "How far joining raises the film's levels against the substrate's, from where a common vacuum level puts them.", "standard_errors": "Rough allowances for tied endings, a field in a slab, charge in r²SCAN's bands or a semimetal's gap on the k-mesh. They aren't statistical, and leave out the method's own error."}, "search": ["the learned potential PET-MAD, with D3's dispersion, relaxed 32 placings of 2 pairs of endings, and has a work of separation of 1.83 J/m² for this one", "InGaP₂ ends, before relaxing and in one cell of its face, in GaP, InP at 2.0 Å", "ZnSiAs₂ ends, before relaxing and in one cell of its face, in ZnSiAs₂, ZnSiAs₂ at 2.0 Å", "InGaP₂'s indices are on its ordered cell's axes, and its (100) is the (110) face of its parent zincblende"], "other_endings": ["in the same DFT with InGaP₂ ending in InP, GaP at 2.0 Å, which ranks 0.04 J/m² behind: valence offset +0.24 eV, conduction offset +0.16 eV, dipole +0.28 eV and work of separation 1.77 J/m², with a bare ionisation energy of 5.42 eV for InGaP₂ and Si–P nearest across (its joined cell's furthest atom, of As, moved 0.15 Å)", "another pair of endings ties with the first, in this ranking or in the potential's alone, so its values could have come first"], "bonding": "shortest distance across 2.28 Å (Si–P, the film's atom first); contacts within 1.17 times their covalent radii and 0.7 Å of both atoms' shortest: Si–P 2.2 per nm² at 2.28 Å, Zn–P 2.2 per nm² at 2.32 Å, As–Ga 4.4 per nm² at 2.45–2.51 Å", "structure": {"cell_A": [[3.985, 5.709, 0.0], [-3.985, 5.709, 0.0], [0.0, 0.0, 60.48]], "symbols": "In P Ga P In P Ga P In P Ga P In P Ga P In P Ga P In P Ga P In P Ga P In P Ga P In P Ga P In P Ga P In P Ga P In P Ga P As Zn Si As As Zn Si As As Zn Si As As Zn Si As As Zn Si As As Zn Si As As Zn Si As As Zn Si As As Zn Si As As Zn Si As As Zn Si As As Zn Si As", "substrate_atoms": 48, "positions_from_the_learned_potential_A": [[-0.01, 11.01, 7.99], [1.99, 3.95, 7.42], [-1.99, 8.55, 9.53], [0.0, 1.53, 9.56], [0.0, 11.41, 11.59], [1.99, 4.13, 11.56], [1.99, 2.85, 13.56], [-0.0, 1.55, 13.56], [0.0, 0.0, 15.55], [1.99, 4.16, 15.55], [1.99, 2.85, 17.54], [-0.0, 1.55, 17.54], [0.0, 0.0, 19.54], [1.99, 4.16, 19.54], [1.99, 2.85, 21.53], [-0.0, 1.55, 21.53], [0.0, 0.0, 23.52], [1.99, 4.16, 23.52], [-1.99, 8.56, 25.5], [0.0, 1.55, 25.51], [0.01, 0.03, 27.53], [2.01, 4.16, 27.48], [1.93, 2.86, 29.46], [-0.01, 1.54, 29.54], [-0.01, 5.31, 7.99], [-2.0, 3.95, 7.42], [1.99, 8.55, 9.53], [0.0, 7.24, 9.56], [0.0, 5.7, 11.59], [-1.99, 4.13, 11.56], [1.99, 8.56, 13.56], [0.0, 7.26, 13.56], [0.0, 5.71, 15.55], [-1.99, 4.16, 15.55], [1.99, 8.56, 17.54], [0.0, 7.26, 17.54], [0.0, 5.71, 19.54], [-1.99, 4.16, 19.54], [1.99, 8.56, 21.53], [0.0, 7.26, 21.53], [0.0, 5.71, 23.52], [-1.99, 4.16, 23.52], [2.0, 8.56, 25.49], [0.0, 7.25, 25.54], [-0.0, 5.7, 27.54], [-2.01, 4.16, 27.45], [-1.91, 2.91, 29.45], [0.02, 7.26, 29.59], [0.07, 7.19, 53.06], [-1.92, 8.34, 52.31], [1.87, 8.28, 52.26], [-0.1, 1.46, 52.79], [-1.99, 4.47, 50.88], [0.03, 5.94, 50.9], [0.02, 0.13, 50.83], [2.02, 4.47, 50.75], [0.05, 1.57, 48.9], [-1.97, 3.01, 48.86], [1.99, 3.0, 48.86], [-0.04, 7.31, 48.83], [1.95, 4.44, 46.97], [0.0, 0.15, 46.93], [0.01, 5.86, 46.92], [-1.94, 4.45, 46.88], [0.05, 7.31, 45.03], [1.99, 3.01, 44.97], [-1.99, 3.0, 44.98], [-0.04, 1.59, 44.93], [-2.03, 4.44, 43.07], [0.0, 5.86, 43.04], [0.01, 0.15, 43.03], [2.04, 4.45, 42.98], [0.05, 1.6, 41.13], [-1.99, 3.01, 41.08], [2.0, 3.0, 41.09], [-0.04, 7.3, 41.04], [1.95, 4.44, 39.18], [0.0, 0.15, 39.14], [0.01, 5.86, 39.14], [-1.94, 4.45, 39.09], [0.05, 7.31, 37.24], [1.99, 3.01, 37.19], [-1.99, 3.0, 37.19], [-0.04, 1.59, 37.15], [-2.03, 4.45, 35.3], [-0.0, 5.87, 35.25], [0.01, 0.14, 35.26], [2.03, 4.45, 35.2], [0.03, 1.59, 33.38], [-1.98, 3.02, 33.32], [2.0, 2.98, 33.3], [-0.02, 7.31, 33.27], [1.98, 4.46, 31.39], [0.06, 0.16, 31.4], [-0.06, 5.84, 31.38], [-1.96, 4.44, 31.36]], "relaxed_positions_A": [[-0.01, 11.01, 7.99], [1.99, 3.95, 7.42], [-1.99, 8.55, 9.53], [0.0, 1.53, 9.56], [0.0, 11.41, 11.59], [1.99, 4.13, 11.56], [1.99, 2.85, 13.56], [0.0, 1.55, 13.56], [0.0, 0.0, 15.55], [1.99, 4.16, 15.55], [1.99, 2.85, 17.54], [0.0, 1.55, 17.54], [0.0, 0.0, 19.54], [1.99, 4.16, 19.54], [1.99, 2.85, 21.53], [0.0, 1.55, 21.53], [0.0, 0.0, 23.52], [1.99, 4.16, 23.52], [-1.99, 8.56, 25.5], [-0.0, 1.55, 25.51], [0.0, 0.03, 27.54], [2.01, 4.16, 27.49], [1.93, 2.86, 29.47], [-0.02, 1.54, 29.55], [-0.01, 5.31, 7.99], [-2.0, 3.95, 7.42], [1.99, 8.55, 9.53], [0.0, 7.24, 9.56], [0.0, 5.7, 11.59], [-1.99, 4.13, 11.56], [1.99, 8.56, 13.56], [0.0, 7.26, 13.56], [0.0, 5.71, 15.55], [-1.99, 4.16, 15.55], [1.99, 8.56, 17.54], [0.0, 7.26, 17.54], [0.0, 5.71, 19.54], [-1.99, 4.16, 19.54], [1.99, 8.56, 21.53], [0.0, 7.26, 21.53], [0.0, 5.71, 23.52], [-1.99, 4.16, 23.52], [1.99, 8.56, 25.49], [0.0, 7.24, 25.54], [-0.0, 5.7, 27.55], [-2.01, 4.16, 27.45], [-1.92, 2.91, 29.45], [0.02, 7.25, 29.6], [0.07, 7.2, 53.08], [-1.92, 8.35, 52.34], [1.87, 8.29, 52.28], [-0.1, 1.46, 52.82], [-1.99, 4.47, 50.9], [0.03, 5.95, 50.92], [0.01, 0.13, 50.85], [2.02, 4.48, 50.77], [0.05, 1.57, 48.92], [-1.97, 3.01, 48.88], [1.98, 3.0, 48.88], [-0.04, 7.31, 48.86], [1.95, 4.45, 46.99], [-0.0, 0.16, 46.95], [0.01, 5.86, 46.95], [-1.94, 4.46, 46.9], [0.04, 7.31, 45.05], [1.99, 3.01, 45.0], [-1.99, 3.01, 45.0], [-0.04, 1.59, 44.96], [-2.04, 4.45, 43.1], [-0.0, 5.87, 43.06], [0.01, 0.15, 43.05], [2.04, 4.46, 43.01], [0.04, 1.6, 41.16], [-2.0, 3.01, 41.1], [2.0, 3.01, 41.11], [-0.04, 7.3, 41.06], [1.95, 4.45, 39.2], [-0.0, 0.16, 39.17], [0.01, 5.86, 39.16], [-1.94, 4.46, 39.11], [0.04, 7.31, 37.26], [1.99, 3.01, 37.21], [-1.99, 3.01, 37.22], [-0.04, 1.59, 37.17], [-2.04, 4.45, 35.32], [-0.0, 5.86, 35.28], [0.01, 0.15, 35.28], [2.05, 4.45, 35.21], [0.04, 1.6, 33.4], [-1.98, 3.02, 33.33], [2.0, 2.99, 33.32], [-0.03, 7.3, 33.28], [1.96, 4.46, 31.41], [0.06, 0.16, 31.42], [-0.07, 5.84, 31.39], [-1.96, 4.44, 31.36]], "largest_force_eV_per_A": 0.015}, "run_times": ["structure search with the learned potential PET-MAD and D3 (96 atoms): 110 s on 16 vCPUs (Intel Xeon).", "r²SCAN+rVV10 potentials and edges of a bulk crystal in our DFT code, 2 runs (4 to 8 atoms): 5 to 8 s each on 16 vCPUs (AMD EPYC).", "HSE06 band edges of a bulk crystal in our DFT code, 2 runs (4 to 8 atoms): 8 to 18 s each on 16 vCPUs (AMD EPYC, Intel Xeon).", "r²SCAN+rVV10 relaxation of a slab in our DFT code, 5 runs (48 to 96 atoms): 104 to 367 s each on 16 vCPUs (AMD EPYC, Intel Xeon).", "r²SCAN+rVV10 single point of a slab in our DFT code, 5 runs (48 to 96 atoms): 24 to 185 s each on 16 vCPUs (AMD EPYC, Intel Xeon)."]}